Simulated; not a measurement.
{"series": "Adsorption of OHx on bare β-Si₃N₄(10-10)", "what_changes": "the number of H", "about": "These values are gathered from the members' own records, and the series may have further members that aren't given here. A pair of members is compared in the methods that have both. The methods disagree on it if two put it in opposite orders, each by more than any stated margin, and it's otherwise too close to tell if one is within that margin. Signs are counted likewise. A percentage is null where the mean size is within the margin. Agreement between methods doesn't show that they're right.", "quantities": [{"quantity": "adsorption energy, in eV", "methods_and_checks": ["Plane-wave PAW DFT, with one adsorbate in a periodic slab's cell. A learned potential proposed the poses, r²SCAN+rVV10 relaxed the best, and the other functionals took its lowest structure, which they relaxed again on metals and left as it was elsewhere, so another form may be lower in them. Each value is for the lowest structure found in which the adsorbate stays whole, counted from the clean slab and the free adsorbate, and is negative for binding. A member that reacted in every start, or in effect in its lowest structure, is missing. Reactions weren't searched for and no barrier was calculated, so a member with no remark on a lower product may be only metastable too. Members can also differ in their cell, as each one's coverage shows, and unlike surfaces in their slab's thickness and in how fully they're ended."], "members": [{"member": "O", "note": "0.8 per nm²; O bonded to the surface's Si at 1.71 Å, with 2 Si–N bonds of the slab opened; its class is unchecked against measurements", "r²SCAN+rVV10": -6.7, "rev-vdW-DF2": -6.93, "RPBE-D3": -6.6, "HSE06-D3": -5.97, "ωB97M-V": -5.78}, {"member": "OH", "note": "0.8 per nm²; O bonded to the surface's Si at 1.62 Å; its class is unchecked against measurements", "r²SCAN+rVV10": -5.62, "rev-vdW-DF2": -5.65, "RPBE-D3": -5.37, "HSE06-D3": -5.17, "ωB97M-V": -5.01}, {"member": "H2O", "note": "0.8 per nm²; O bonded to the surface's Si at 1.87 Å; its class is unchecked against measurements", "r²SCAN+rVV10": -1.5, "rev-vdW-DF2": -1.34, "RPBE-D3": -1.2, "HSE06-D3": -1.47, "ωB97M-V": -1.51}], "agreement": {"margin": 0.05, "all methods": {"on_each_member's_sign": {"agree": 3, "disagree": 0}, "on_each_pair's_order": {"agree": 3, "disagree": 0}}, "rev-vdW-DF2 against r²SCAN+rVV10": {"on_each_member's_sign": {"agree": 3, "disagree": 0}, "on_each_pair's_order": {"agree": 3, "disagree": 0}, "mean_difference": -0.0333, "mean_absolute_difference_as_percent_of_the_mean_size": 3.0, "mean_absolute_difference_in_changes_between_members_as_percent_of_their_mean_size": 7.5}, "RPBE-D3 against r²SCAN+rVV10": {"on_each_member's_sign": {"agree": 3, "disagree": 0}, "on_each_pair's_order": {"agree": 3, "disagree": 0}, "mean_difference": 0.217, "mean_absolute_difference_as_percent_of_the_mean_size": 4.7, "mean_absolute_difference_in_changes_between_members_as_percent_of_their_mean_size": 3.8}, "HSE06-D3 against r²SCAN+rVV10": {"on_each_member's_sign": {"agree": 3, "disagree": 0}, "on_each_pair's_order": {"agree": 3, "disagree": 0}, "mean_difference": 0.403, "mean_absolute_difference_as_percent_of_the_mean_size": 8.8, "mean_absolute_difference_in_changes_between_members_as_percent_of_their_mean_size": 13.5}, "ωB97M-V against r²SCAN+rVV10": {"on_each_member's_sign": {"agree": 3, "disagree": 0}, "on_each_pair's_order": {"agree": 3, "disagree": 0}, "mean_difference": 0.507, "mean_absolute_difference_as_percent_of_the_mean_size": 11.1, "mean_absolute_difference_in_changes_between_members_as_percent_of_their_mean_size": 17.9}}}]}